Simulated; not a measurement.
{"formula": "Rb2SbOF5", "space_group": "I4mm", "property": "effective masses", "method": {"name": "r²SCAN without spin–orbit coupling or phonons, as the bare bands' conductivity masses, averaged over each edge's carriers at 300 K", "program": "The DFT code and BoltzTraP2 26.3.1", "known_error": "We have no test on bands as narrow as its holes', whose masses depend strongly on the functional, and whose real carriers often hop as small polarons, while in our tests the electrons' masses of 12 semiconductors were 8% off HSE06's."}, "notes": ["A carrier's mass is the harmonic mean over directions.", "The distance to the next band is the least at one k-point, among the states within 0.1 eV of the edge.", "Values are capped at 50 mₑ. A heavier mass is only rough, and the interpolation's noise can make it far too light.", "The remaining notes are on the crystal's structure and ground state.", "The gap of a halide in r²SCAN is typically 25 to 35% too narrow, by our tests."], "structure": {"cell": {"a": 5.994, "c": 9.459}, "sites": [["Rb", "4b", 0, 0.5, 0], ["Sb", "2a", 0, 0, 0.2458], ["O", "2a", 0, 0, 0.0517], ["F", "2a", 0, 0, 0.4529], ["F", "8c", 0.2276, 0.2276, 0.2716]], "relaxed_in": "r²SCAN", "starting_structure": "a guess, made by putting other elements into a known structure and scaling its cell"}, "values": {"electron_mass_mₑ": 0.78, "electron_masses_by_direction_mₑ": {"in the ab plane": 0.8, "along c": 0.74}, "electron_density_of_states_mass_mₑ": 0.76, "effective_density_of_conduction_states_at_300_K_per_cm3": 1.7e+19, "conduction_bottom_at": "Γ", "distance_to_the_next_conduction_band_eV": 3.67, "hole_mass_mₑ": 6.6, "hole_masses_by_direction_mₑ": {"in the ab plane": 4.5, "along c": "over 50"}, "hole_density_of_states_mass_mₑ": 19, "effective_density_of_valence_states_at_300_K_per_cm3": 2.1e+21, "valence_top_at": "Γ", "distance_to_the_next_valence_band_eV": 0.0}, "ground_state": {"method": "r²SCAN", "program": "dft", "energy_above_hull_meV_per_atom": 27, "magnetic_order": "none"}, "notes_on_the_results": {"notes": ["Holes, whose edge lies at Γ: 4.51 mₑ in the ab plane and 81 along c, with a harmonic mean of 6.59. Their density-of-states mass, with all bands and valleys, is 19.0 mₑ. Two bands meet at the edge, to within 5 meV."]}, "run_times": {"this_property": ["r²SCAN single point with band energies, 2 runs (9 atoms, 75 k-points): 12 s (bands at 40 k-points) and 28 s (bands at 128 k-points) on 4 vCPUs.", "r²SCAN single point with band energies, 3 runs (9 atoms, 75 k-points): from 14 s to 23 s (both of those: bands at 320 k-points) on 16 vCPUs (Intel Xeon), summing to 60 s.", "BoltzTraP2, band interpolation and Boltzmann transport (9 atoms, 3 bands, 329 irreducible k-points): 5 s on 4 vCPUs (AMD EPYC).", "Together these used 19 vCPU-minutes."]}}